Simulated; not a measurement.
{"formula": "BiPoO4", "space_group": "Cc", "property": "orbital make-up of the electronic states", "method": {"name": "r²SCAN, with Löwdin's projections of the states", "program": "our DFT code", "known_error": "In our tests on 61 crystals, our DFT code and VASP agreed within 0.05 eV on a centre and 1 point on a share nine times in ten, but another choice of orbitals often changes a share by 10 to 60% of itself, and typically moves a centre by 0.1 eV, or by 0.3 for an early metal's d and 0.7 for a metal's p."}, "notes": ["Our DFT code projects the states on free atoms' orbitals, made orthogonal by Löwdin's method, and our own script averages over energy, so counts and shares are approximate.", "A shell's centre is the mean energy of the middle 80% of its filled states, over all its element's atoms, and its marks are the means around their 10% and 90% points. Its count includes its share of the bonds, so a formally empty shell has one too.", "What a shell has below the lowest energy that is counted, as in the 2s bands of N, O and F, is left out, so its count can be short.", "Energies are from the valence-band top, and states are counted down to −12 eV, or −17 for Bi 6s. A shell may have gaps between its marks, so its centre is a mean and needn't be a level. Weight in a distant band can pull a mark far out, and the centre too.", "The shares of the highest filled and the lowest empty state are means over any states that are degenerate with them. Those within 0.3 eV can differ, since a flatter band nearby can outweigh that state.", "The rest of the states lies in shells that aren't named, such as most elements' outer s, or in no orbital, as between the atoms.", "These states are calculated without spin–orbit coupling, which would split Bi 6p and Po 6p.", "The remaining notes are on the crystal's structure and ground state.", "Nearly all the compounds of Po from which the hull is built are copies of like elements' compounds, so a missing competing phase is likelier than usual."], "caution": "The crystal's structure or ground state is in some doubt; see the notes after the results.", "structure": {"cell": {"a": 12.961, "b": 5.666, "c": 10.824, "beta": 116.37}, "sites": [["Bi", "4a", 0, 0.0266, 0], ["Bi", "4a", 0.2303, 0.4551, 0.6078], ["Po", "4a", 0.0007, 0.494, 0.2442], ["Po", "4a", 0.2677, 0.0665, 0.8683], ["O", "4a", 0.0756, 0.2753, 0.4121], ["O", "4a", 0.1113, 0.36, 0.1747], ["O", "4a", 0.1108, 0.2489, 0.8703], ["O", "4a", 0.177, 0.1138, 0.6557], ["O", "4a", 0.3226, 0.3875, 0.8392], ["O", "4a", 0.3896, 0.2508, 0.6143], ["O", "4a", 0.3894, 0.1216, 0.3207], ["O", "4a", 0.424, 0.223, 0.0803]], "relaxed_in": "r²SCAN", "starting_structure": "a guess, made by putting other elements into another crystal's structure, with its cell estimated from like compounds, by learned potentials and a fit to DFT's volumes"}, "values": {"filled_shells": {"Bi 6s": {"electrons_per_atom": 1.8, "centre_eV": -7.74, "lower_mark_eV": -10.2, "upper_mark_eV": -0.5}, "Bi 6p": {"electrons_per_atom": 1.3, "centre_eV": -3.53, "lower_mark_eV": -5.4, "upper_mark_eV": -1.4}, "Po 6p": {"electrons_per_atom": 1.5, "centre_eV": -4.53, "lower_mark_eV": -5.8, "upper_mark_eV": -2.1}, "O 2p": {"electrons_per_atom": 5.0, "centre_eV": -2.37, "lower_mark_eV": -5.5, "upper_mark_eV": -0.7}}, "shares_within_0.3_eV_of_the_valence_band_top_percent": {"O 2p": 76, "Bi 6s": 15, "Bi 6p": 5, "Po 6p": 1, "the rest": 3}, "shares_within_0.3_eV_of_the_conduction_band_bottom_percent": {"O 2p": 57, "Bi 6p": 7, "Po 6p": 6, "Bi 6s": 1, "the rest": 28}, "shares_of_the_highest_filled_state_percent": {"O 2p": 75, "Bi 6s": 14, "Bi 6p": 6, "Po 6p": 2, "the rest": 3}, "shares_of_the_lowest_empty_state_percent": {"O 2p": 55, "Bi 6p": 9, "Po 6p": 6, "Bi 6s": 1, "the rest": 29}}, "ground_state": {"method": "r²SCAN", "program": "our DFT code", "energy_above_hull_meV_per_atom": 31, "magnetic_order": "none"}, "notes_on_the_results": {"notes": ["The remaining notes are on the crystal's structure and ground state.", "Spin–orbit coupling narrows the gap in r²SCAN little, if at all. In our tests on such compounds of Pb, Bi or Po, that gap was typically 20 to 30% narrower than HSE06's, which may itself be too wide."]}, "run_times": {"this_property": ["Our DFT code, r²SCAN single point with density of states (24 atoms, 5×5×5 k-mesh, 11×11×11 k-mesh for the density of states): 5.8 min on 16 vCPUs (Intel Xeon)."]}}